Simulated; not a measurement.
{"formula": "Ti2W5", "space_group": "R-3m", "property": "Bader charges", "method": {"name": "r²SCAN, with Bader's analysis of the density", "program": "our DFT code", "known_error": "In our tests on over 100 crystals, our DFT code's and VASP's mean charges of an element differed by 0.01 e in the median, and by about 0.3 e at most, in perchlorates, where our DFT code's match a calculation with all the electrons."}, "notes": ["Sites are numbered by element in the order of the structure's list, and are given only where an element's atoms differ by 0.05 e or more.", "A Bader charge is not an oxidation state: in a salt it's usually smaller, and in an alloy it also counts how the atoms share the space.", "Our own script averages the atoms' charges, and gives any maximum of the density on a bond between two like atoms of a non-metal or metalloid to those atoms.", "Electrons between the atoms, as in an electride, count as an atom's unless the density has a maximum there.", "The values leave out spin–orbit coupling."], "values": {"mean_charges_e": {"Ti": 1.23, "W": -0.49}, "charges_of_unlike_sites_e": {"W1": -0.34, "W2": -0.56, "W3": -0.5}, "mean_basin_volumes_Å3": {"Ti": 9.7, "W": 18.3}}, "structure": {"cell": {"a": 4.481, "c": 19.14}, "sites": [["Ti", "6c", 0, 0, 0.4264], ["W", "3a", 0, 0, 0], ["W", "6c", 0, 0, 0.1457], ["W", "6c", 0, 0, 0.2846]], "relaxed_in": "r²SCAN", "starting_structure": "a guess, made by putting other elements into another crystal's structure, and relaxing or resizing it with learned potentials"}, "ground_state": {"method": "r²SCAN", "program": "our DFT code", "energy_above_hull_meV_per_atom": 17, "magnetic_order": "none"}, "run_times": {"this_property": ["Our DFT code, r²SCAN single point with Bader charges (7 atoms, 864 k-points): 32 s on 4 vCPUs (AMD EPYC)."]}}